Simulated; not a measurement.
{"material": "R-3c Cr₂O₃(10-11) on Cmc2₁ Al₄CO₄(110)", "family": "junctions of semiconductors and insulators", "design": {"substrate": "Al4CO4", "film": "Cr2O3", "fit": 1}, "method": "One abrupt interface between two stoichiometric slabs in vacuum, at 0 K, with the film strained to the substrate. Indices are on the axes of each space group's standard setting. Each crystal was relaxed beforehand in r²SCAN+rVV10 in VASP. The learned potential PET-MAD ranked its faces and endings, and with D3 chose the arrangement, and but for magnetic metals and some other magnets set the film's thinning and inner displacements and each slab's far face, which DFT holds as they are. r²SCAN+rVV10 in our DFT code (PAW, 480 eV, dipole correction) relaxed up to 6 Å on each side of the interface, and the same atoms of each slab alone, for up to three pairs of endings. The values are those of the pair with the highest work of separation less the cost of its two cuts, which is the potential's less what the bare slabs gain in DFT. Band edges are those of the unstrained bulk crystals in HSE06, plus any spin–orbit shift from r²SCAN in VASP, lined up by the atoms' potentials in each slab's middle, and followed to the interface along any field there.", "check_against_measurements": {"summary": "The valence offsets were compared with published measurements on 103 pairs, whatever face was measured, and the conduction offsets on 40, many of them derived from measured gaps. They were 0.91 and 0.93 eV off (root mean square). Half of the valence offsets were within 0.38 eV, but 19 missed by over 1 eV, and the worst by 3.9 eV. Sorted afterwards, those with a face that is said to be made neutral by a partly filled plane, or with a warning of a field, did no better than predicting no change, and those with a gap of over 6 eV were about 1.2 eV off. The work and the dipole are unchecked. About a fifth of the library was added after this comparison: most of its magnets, ordered alloys and semimetals, every crystal of over 24 atoms, and those with Pr, Nd or a noble gas.", "properties": {"valence offset": {"bar": "missed, with a mean error in a change of 0.92 eV, against a bar of 0.35 and 1.76 for predicting no change", "least_change_taken_as_resolved": "0.95 eV"}, "conduction offset": {"bar": "missed, with a mean error in a change of 0.70 eV, against a bar of 0.35 and 1.42 for predicting no change", "least_change_taken_as_resolved": "0.95 eV"}}}, "known_limit": "Our DFT code often warns that a k-mesh, which is shifted off Γ, lacks the crystal's symmetry. For 107 bulk crystals with that warning, the HSE06 gaps were within 0.1 eV of VASP's. Its effect on the slabs is untested.", "warnings": ["HSE06 can miss a magnet's gap by over 1 eV. It makes those of iron(III)'s and chromium(III)'s oxides too wide, and those of manganese(II)'s compounds too narrow.", "Nothing tests how far the two crystals would react in time, or whether this interface could be grown. Other faces, endings or oxygen contents can give very different values."], "caution": "Some of these results are doubtful; see the notes after them.", "substrate": {"formula": "Al4CO4", "space_group": "Cmc2_1", "lattice_lengths_A": [5.732, 8.5, 9.073], "face": "(110)", "cells_in_the_ending": 1, "outer_planes_before_relaxing": "O, Al₂ at 0.7 Å, O at 1.2 Å, CO₂ at 1.8 Å", "on_the_relaxed_bare_face": "each element's outermost atom lies at a depth of 0.0 Å for O, 0.8 Å for Al and 1.8 Å for C", "hse06_gap_eV": 5.21, "r2scan_rvv10_gap_without_spin_orbit_coupling_eV": 4.27, "spin_orbit_coupling_included": false, "bare_ionisation_energy_eV": 7.4, "bare_electron_affinity_eV": 2.19}, "film": {"formula": "Cr2O3", "space_group": "R-3c", "lattice_lengths_A": [4.943, 4.943, 13.626], "face": "(10-11)", "cells_in_the_ending": 1, "outer_planes_before_relaxing": "O, Cr at 0.4 Å, O at 0.8 Å, Cr at 1.2 Å", "on_the_relaxed_bare_face": "each element's outermost atom lies at a depth of 0.0 Å for O and 0.6 Å for Cr", "space_group_note": "The group is that without the spins. The cell was relaxed in a magnetic order of lower symmetry.", "note": "The lattice lengths are the unstrained crystal's, and the bare levels the strained film's.", "hse06_gap_eV": 4.54, "r2scan_rvv10_gap_without_spin_orbit_coupling_eV": 2.59, "spin_orbit_coupling_included": false, "bare_ionisation_energy_eV": 7.23, "bare_electron_affinity_eV": 2.69}, "fit": "2 cells of Cr₂O₃(10-11) on 1 of Al₄CO₄(110), with [1-210] along [1-10], in 46.5 Å² and 162 atoms; the film is strained by +3.7% and −4.7% in the plane and +1.1% along its normal", "values": {"valence_offset_eV": -1.19, "conduction_offset_eV": -1.85, "work_of_separation_J_per_m2": 1.81, "shortest_distance_across_A": 1.81, "interface_dipole_eV": -1.36, "alignment": "staggered (type II), with the lower conduction edge in Cr₂O₃ and the higher valence edge in Al₄CO₄"}, "standard_errors": {}, "definitions": {"valence_offset_eV": "The film's valence edge less the substrate's.", "conduction_offset_eV": "The film's conduction edge less the substrate's.", "work_of_separation_J_per_m2": "The energy to part the interface into two relaxed slabs, with the film still strained.", "shortest_distance_across_A": "The shortest distance between an atom of the substrate and one of the film.", "interface_dipole_eV": "How far joining raises the film's levels against the substrate's, from where a common vacuum level puts them."}, "search": ["the learned potential PET-MAD, with D3's dispersion, relaxed 32 placings, and has a work of separation of 2.12 J/m² for this one", "Al₄CO₄ ends, before relaxing and in one cell of its face, in O, Al₂ at 0.7 Å, O at 1.2 Å, CO₂ at 1.8 Å", "Cr₂O₃ ends, before relaxing and in one cell of its face, in O, Cr at 0.4 Å, O at 0.8 Å, Cr at 1.2 Å", "the potential has no spin, and was given Ga in place of Cr"], "other_endings": [], "bonding": "shortest distance across 1.81 Å (O–Al, the film's atom first); contacts within 1.17 times their covalent radii and 0.7 Å of both atoms' shortest: O–Al 6.5 per nm² at 1.81–1.96 Å, Cr–O 6.5 per nm² at 1.92–2.07 Å", "magnetism": ["bulk Cr₂O₃ is antiferromagnetic, with 2.8 µB on Cr, which came lowest from 10 collinear starts in VASP's r²SCAN before it was relaxed, by 23 meV for each magnetic atom; longer and non-collinear orders weren't tried, and the real crystal's may differ", "in our DFT code's spheres, which differ from VASP's, its magnetic atoms nearest the interface have 2.3 µB on Cr, against 2.1 µB on Cr at the bare face; inside the slab they have 2.2 to 2.3 µB on Cr", "Cr₂O₃'s cells are counted as magnetic ones, and its slab's moments needn't cancel", "with spins started as in the bulk, the joined cell has 0.0 µB, and its parts 0.0"], "moments_of_the_structures_atoms_bohr_magnetons": [-0.0, 0.0, -0.0, 0.0, -0.0, -0.0, 0.0, -0.0, -0.0, -0.0, 0.0, 0.0, 0.0, 0.0, -0.0, 0.0, -0.0, 0.0, 0.0, -0.0, 0.0, 0.0, 0.0, 0.0, 0.0, 0.0, -0.0, 0.0, -0.0, 0.0, 0.0, 0.0, -0.0, -0.0, -0.0, -0.0, -0.0, 0.0, -0.0, 0.0, 0.0, 0.0, -0.0, -0.0, 0.0, 0.0, 0.0, 0.0, 0.0, -0.0, 0.0, 0.0, 0.0, 0.0, 0.0, -0.0, 0.0, -0.0, 0.0, 0.0, 0.0, 0.0, 0.0, 0.0, 0.0, 0.0, 0.01, 0.0, 0.01, 0.0, 0.0, 0.03, 0.01, -2.0, 0.01, 2.02, -0.02, 0.03, -2.36, -0.01, 2.21, -0.0, 0.01, -2.3, 0.0, 2.29, -0.0, 0.01, -2.23, -0.0, 2.25, -0.01, 0.01, -2.25, -0.0, 2.25, -0.01, 0.01, -2.25, -0.0, 2.26, -0.01, 0.01, -2.35, 0.0, 2.31, -0.01, -0.0, -2.21, 0.01, 2.23, -0.0, -0.0, -2.18, 0.01, 2.25, -0.0, 0.01, -2.0, 0.01, 2.02, -0.02, 0.03, -2.36, -0.01, 2.21, -0.0, 0.01, -2.3, 0.0, 2.29, -0.0, 0.01, -2.23, -0.0, 2.25, -0.01, 0.01, -2.25, 0.0, 2.25, -0.01, 0.01, -2.25, -0.01, 2.26, -0.01, 0.01, -2.31, 0.0, 2.36, -0.01, 0.0, -2.28, 0.01, 2.27, 0.01, -0.02, -2.26, 0.03, 2.3, -0.02], "structure": {"cell_A": [[5.126, 0.0, 0.0], [0.0, 9.073, 0.0], [0.0, 0.0, 51.84]], "symbols": "O Al Al O C O O Al Al Al Al O O C O Al Al O O Al Al O C O O Al Al Al Al O O C O Al Al O O Al Al O C O O Al Al Al Al O O C O Al Al O O Al Al O C O O Al Al Al Al O O C O Al Al O O Cr O Cr O O Cr O Cr O O Cr O Cr O O Cr O Cr O O Cr O Cr O O Cr O Cr O O Cr O Cr O O Cr O Cr O O Cr O Cr O O Cr O Cr O O Cr O Cr O O Cr O Cr O O Cr O Cr O O Cr O Cr O O Cr O Cr O O Cr O Cr O O Cr O Cr O O Cr O Cr O", "substrate_atoms": 72, "positions_from_the_learned_potential_A": [[0.47, 2.81, 6.73], [4.39, 1.92, 7.56], [1.53, 3.63, 7.76], [4.77, 0.34, 8.02], [3.12, 2.97, 8.55], [3.07, 6.01, 8.69], [0.58, 4.89, 8.59], [1.47, 6.34, 9.14], [4.0, 4.62, 9.16], [4.9, 9.05, 9.7], [2.47, 1.87, 9.99], [3.26, 0.31, 10.37], [0.74, 1.4, 10.39], [0.73, 7.49, 10.4], [4.22, 4.81, 10.96], [2.17, 8.34, 11.37], [4.78, 6.43, 11.54], [2.46, 2.72, 11.56], [3.3, 7.24, 12.14], [0.98, 1.89, 12.14], [3.6, 3.8, 12.33], [1.6, 0.3, 12.75], [5.04, 2.94, 13.31], [5.04, 5.94, 13.31], [2.53, 4.84, 13.38], [3.31, 6.43, 13.73], [0.85, 4.53, 13.94], [1.71, 9.06, 14.52], [4.38, 1.9, 14.74], [0.03, 0.3, 15.08], [2.65, 1.41, 15.15], [2.66, 7.48, 15.16], [0.96, 4.84, 15.71], [4.09, 8.34, 16.13], [1.58, 6.43, 16.3], [4.4, 2.71, 16.33], [0.09, 7.24, 16.89], [2.91, 1.9, 16.91], [0.4, 3.8, 17.09], [3.53, 0.3, 17.51], [1.83, 2.94, 18.06], [1.84, 5.94, 18.06], [4.45, 4.84, 18.13], [0.11, 6.43, 18.48], [2.77, 4.53, 18.69], [3.63, 9.06, 19.27], [1.17, 1.9, 19.49], [1.96, 0.3, 19.84], [4.57, 1.41, 19.91], [4.58, 7.48, 19.91], [2.95, 4.79, 20.45], [0.88, 8.34, 20.89], [3.56, 6.39, 21.07], [1.17, 2.71, 21.08], [2.08, 7.26, 21.55], [4.8, 1.9, 21.71], [2.32, 3.78, 21.85], [0.19, 0.27, 22.22], [3.7, 2.92, 22.89], [3.76, 5.91, 22.85], [1.22, 4.91, 22.7], [2.02, 6.48, 23.14], [4.76, 4.45, 23.42], [0.32, 0.15, 24.04], [2.88, 1.96, 24.4], [3.75, 0.38, 24.69], [1.14, 1.69, 24.38], [1.32, 7.59, 24.48], [0.24, 4.54, 25.13], [2.78, 8.17, 25.58], [0.45, 6.28, 25.59], [3.98, 6.93, 25.96], [1.04, 5.71, 45.11], [2.03, 0.67, 44.44], [0.74, 8.43, 44.35], [1.78, 6.88, 43.92], [3.64, 6.67, 43.73], [2.81, 8.91, 42.86], [4.58, 8.2, 42.84], [0.92, 6.84, 42.2], [2.03, 0.95, 41.6], [0.22, 0.28, 41.45], [3.79, 7.16, 40.96], [2.02, 6.5, 40.62], [3.08, 0.65, 40.08], [4.62, 8.29, 39.7], [1.28, 7.7, 39.31], [0.26, 1.01, 38.92], [2.04, 0.41, 38.53], [3.62, 8.06, 38.08], [2.04, 6.64, 37.63], [0.26, 6.05, 37.24], [1.28, 8.42, 36.85], [4.62, 7.83, 36.46], [3.05, 6.4, 36.02], [2.06, 0.44, 35.57], [3.84, 8.93, 35.18], [0.26, 6.77, 34.79], [2.04, 6.17, 34.4], [1.06, 0.21, 33.95], [4.61, 7.86, 33.5], [2.83, 7.27, 33.11], [3.84, 0.57, 32.72], [2.04, 8.97, 32.34], [0.49, 7.6, 31.91], [2.04, 6.28, 31.45], [1.21, 1.04, 31.05], [2.8, 8.0, 30.6], [4.58, 7.22, 30.37], [0.98, 5.9, 29.91], [1.94, 8.98, 29.24], [0.17, 8.49, 29.09], [3.74, 6.31, 28.67], [3.51, 1.64, 27.44], [2.94, 8.85, 27.35], [4.58, 7.6, 27.62], [1.18, 6.73, 27.17], [3.6, 1.17, 45.11], [4.59, 5.21, 44.44], [3.3, 3.89, 44.35], [4.34, 2.35, 43.92], [1.08, 2.13, 43.73], [0.25, 4.37, 42.86], [2.02, 3.66, 42.84], [3.48, 2.3, 42.2], [4.59, 5.49, 41.6], [2.78, 4.82, 41.45], [1.23, 2.62, 40.96], [4.58, 1.97, 40.62], [0.52, 5.18, 40.08], [2.06, 3.76, 39.7], [3.84, 3.17, 39.31], [2.83, 5.54, 38.92], [4.61, 4.95, 38.53], [1.06, 3.52, 38.08], [4.61, 2.1, 37.63], [2.83, 1.51, 37.24], [3.84, 3.88, 36.85], [2.06, 3.29, 36.46], [0.48, 1.87, 36.02], [4.62, 4.98, 35.57], [1.28, 4.39, 35.18], [2.83, 2.23, 34.79], [4.61, 1.64, 34.4], [3.62, 4.75, 33.95], [2.04, 3.32, 33.5], [0.26, 2.73, 33.11], [1.28, 5.11, 32.72], [4.62, 4.47, 32.39], [3.07, 3.0, 31.85], [4.69, 1.78, 31.54], [3.8, 5.58, 31.15], [0.24, 3.32, 30.53], [2.05, 2.8, 30.25], [2.92, 1.47, 29.22], [4.63, 4.58, 29.27], [2.9, 3.96, 29.03], [0.14, 1.61, 27.11], [1.98, 5.48, 28.33], [0.62, 4.23, 27.79], [0.84, 3.07, 26.26], [2.72, 2.7, 26.12]], "relaxed_positions_A": [[0.47, 2.81, 6.73], [4.39, 1.92, 7.56], [1.53, 3.63, 7.76], [4.77, 0.34, 8.02], [3.12, 2.97, 8.55], [3.07, 6.01, 8.69], [0.58, 4.89, 8.59], [1.47, 6.34, 9.14], [4.0, 4.62, 9.16], [4.9, 9.05, 9.7], [2.47, 1.87, 9.99], [3.26, 0.31, 10.37], [0.74, 1.4, 10.39], [0.73, 7.49, 10.4], [4.22, 4.81, 10.96], [2.17, 8.34, 11.37], [4.78, 6.43, 11.54], [2.46, 2.72, 11.56], [3.3, 7.24, 12.14], [0.98, 1.89, 12.14], [3.6, 3.8, 12.33], [1.6, 0.3, 12.75], [5.04, 2.94, 13.31], [5.04, 5.94, 13.31], [2.53, 4.84, 13.38], [3.31, 6.43, 13.73], [0.85, 4.53, 13.94], [1.71, 9.06, 14.52], [4.38, 1.9, 14.74], [0.03, 0.3, 15.08], [2.65, 1.41, 15.15], [2.66, 7.48, 15.16], [0.96, 4.84, 15.71], [4.09, 8.34, 16.13], [1.58, 6.43, 16.3], [4.4, 2.71, 16.33], [0.09, 7.24, 16.89], [2.91, 1.9, 16.91], [0.4, 3.8, 17.09], [3.53, 0.3, 17.51], [1.83, 2.94, 18.06], [1.84, 5.94, 18.06], [4.45, 4.84, 18.13], [0.11, 6.43, 18.48], [2.77, 4.53, 18.69], [3.63, 9.06, 19.27], [1.17, 1.9, 19.49], [1.96, 0.3, 19.84], [4.57, 1.41, 19.91], [4.58, 7.48, 19.91], [2.95, 4.79, 20.46], [0.89, 8.34, 20.87], [3.54, 6.4, 21.06], [1.16, 2.7, 21.09], [2.07, 7.26, 21.57], [4.79, 1.88, 21.68], [2.31, 3.78, 21.84], [0.25, 0.28, 22.24], [3.68, 2.89, 22.89], [3.76, 5.9, 22.85], [1.22, 4.9, 22.72], [2.02, 6.47, 23.15], [4.75, 4.43, 23.39], [0.34, 0.09, 24.03], [2.94, 1.91, 24.39], [3.78, 0.33, 24.7], [1.16, 1.62, 24.54], [1.32, 7.56, 24.53], [0.21, 4.49, 25.11], [2.8, 8.16, 25.59], [0.4, 6.21, 25.54], [3.92, 6.85, 25.96], [1.13, 5.37, 44.93], [2.12, 0.34, 44.26], [0.83, 8.09, 44.17], [1.87, 6.55, 43.75], [3.73, 6.33, 43.55], [2.9, 8.57, 42.68], [4.67, 7.86, 42.66], [1.01, 6.5, 42.03], [2.12, 0.61, 41.42], [0.31, -0.06, 41.28], [3.88, 6.82, 40.79], [2.11, 6.16, 40.45], [3.17, 0.31, 39.91], [4.71, 7.95, 39.52], [1.37, 7.36, 39.13], [0.35, 0.67, 38.75], [2.13, 0.07, 38.35], [3.71, 7.72, 37.91], [2.13, 6.3, 37.46], [0.35, 5.71, 37.07], [1.37, 8.08, 36.68], [4.71, 7.49, 36.29], [3.14, 6.07, 35.84], [2.15, 0.1, 35.39], [3.93, 8.59, 35.0], [0.35, 6.43, 34.62], [2.13, 5.83, 34.22], [1.15, -0.13, 33.78], [4.7, 7.52, 33.33], [2.92, 6.93, 32.94], [3.93, 0.23, 32.55], [2.15, 8.57, 32.13], [0.61, 7.27, 31.74], [2.12, 6.06, 31.32], [1.35, 0.79, 30.88], [2.91, 7.74, 30.46], [4.67, 6.88, 30.13], [1.12, 5.61, 29.72], [2.06, 8.95, 29.22], [0.36, 8.24, 29.12], [3.82, 6.12, 28.51], [3.6, 1.74, 27.69], [3.02, 8.86, 27.41], [4.65, 7.56, 27.58], [1.11, 6.52, 27.17], [3.69, 0.83, 44.93], [4.68, 4.87, 44.26], [3.39, 3.55, 44.17], [4.43, 2.01, 43.75], [1.17, 1.79, 43.55], [0.34, 4.03, 42.68], [2.11, 3.32, 42.66], [3.57, 1.96, 42.03], [4.68, 5.15, 41.42], [2.87, 4.48, 41.28], [1.32, 2.28, 40.79], [4.67, 1.63, 40.45], [0.61, 4.84, 39.91], [2.15, 3.42, 39.52], [3.93, 2.83, 39.13], [2.92, 5.2, 38.75], [4.7, 4.61, 38.35], [1.15, 3.19, 37.91], [4.7, 1.76, 37.46], [2.92, 1.17, 37.07], [3.93, 3.55, 36.68], [2.15, 2.95, 36.29], [0.58, 1.53, 35.84], [4.71, 4.64, 35.39], [1.37, 4.05, 35.0], [2.92, 1.89, 34.62], [4.7, 1.3, 34.22], [3.71, 4.41, 33.78], [2.13, 2.98, 33.33], [0.35, 2.39, 32.94], [1.37, 4.77, 32.55], [4.72, 4.01, 32.13], [3.17, 2.71, 31.71], [4.68, 1.49, 31.24], [3.87, 5.25, 30.94], [0.36, 3.14, 30.45], [2.17, 2.43, 30.12], [3.59, 1.17, 29.61], [4.71, 4.43, 29.23], [3.06, 3.52, 28.76], [0.25, 1.41, 27.29], [2.05, 5.18, 28.11], [0.66, 3.96, 27.72], [0.86, 2.82, 26.15], [2.83, 2.57, 26.14]], "largest_force_eV_per_A": 0.052}, "notes_on_the_results": {"warnings": ["Alone, the slab of Cr₂O₃ has states deep in its gap, as a face that isn't fully reconstructed does. Its bare levels, the dipole and the work may therefore be far from a real surface's, and so may the line-up where the crystals hardly bond.", "The joined cell has rearranged, moving an atom of Cr in Cr₂O₃ by 1.6 Å, and another search could end elsewhere.", "In the joined cell, through much of the slab of Cr₂O₃, some distances between neighbours have changed by about 0.4 Å beyond any strain, so it may no longer have the structure that is named."]}, "run_times": ["structure search with the learned potential PET-MAD and D3 (162 atoms): 551 s on 16 vCPUs (AMD EPYC).", "r²SCAN+rVV10 potentials and edges of a bulk crystal in our DFT code, 2 runs (10 to 18 atoms): 7 to 21 s each on 16 vCPUs (AMD EPYC).", "HSE06 band edges of a bulk crystal in our DFT code, 2 runs (10 to 18 atoms): 10 to 43 s each on 16 vCPUs (AMD EPYC, Intel Xeon).", "r²SCAN+rVV10 relaxation of a slab in our DFT code, 4 runs (72 to 162 atoms): 33 to 3,450 s each on 16 vCPUs (AMD EPYC, Intel Xeon).", "r²SCAN+rVV10 single point of a slab in our DFT code (162 atoms): 244 s on 60 vCPUs (Intel Xeon).", "r²SCAN+rVV10 single point of a slab in our DFT code, 2 runs (72 to 90 atoms): 65 to 97 s each on 16 vCPUs (AMD EPYC, Intel Xeon)."]}